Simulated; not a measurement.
{"property": "nucleation of a metal on a surface: a small cluster, flat against heaped", "metal": "Au", "atoms": 2, "substrate": "monolayer 1T-PtSe₂", "series": ["Au clusters on monolayer 1T-PtSe₂, by the number of atoms", "Clusters of 2 atoms on monolayer 1T-PtSe₂, by the metal", "Clusters of 2 Au atoms, by the substrate"], "slab": "It's one free-standing layer. Its cell has 48 atoms.", "method": "Plane-wave PAW DFT, with a dipole correction, a 2×2 k-mesh and 0.03 eV of Gaussian smearing, from which the energies are extrapolated to none. r²SCAN+rVV10 (cutoff 570 eV) chose the structures. PBEsol (420 eV) and rev-vdW-DF2 (420 eV) relaxed those again wherever they give a value, with no wider search. Each of these has its own lattice constant. HSE06+D3(BJ) (420 eV) gives single points on r²SCAN+rVV10's structures. In the DFT code each final energy had a search for lower electronic states with collinear spins, which doesn't try every magnetic order. There is no spin–orbit, zero-point or thermal term, and no vibrations were calculated. The free atom is in each method's lowest state, which needn't be the real atom's.", "search": "The learned potentials PET-MAD-S v1.6.0 and PET-OMat-S v1.0.0 (with D3) and a third one relaxed 350 random, grown and altered starts, and any that split or came within 4.3 Å of its periodic image was dropped. r²SCAN+rVV10 at 450 eV on a 1×1 k-mesh shifted off Γ began to relax 11 of their low structures, and went on with 6, of which 3 had the full settings. A potential also chose some of the relaxations' steps, but every structure here ends on DFT's own forces (at most 0.06 eV/Å, or 0.08 in the other relaxed methods).", "definitions": "A cluster is heaped if an atom sits on top of others, or stands over 1.2 Å above one and clearly further from the slab, so an upright one counts. Any other is called flat, and can be tilted, puckered or even three-dimensional. Either may be a saddle. One under which a bond of the slab has parted counts apart, as reacted. Reactions, alloying and defects weren't searched for. But for their difference, the energies are of the lower of flat and heaped, and a positive binding is a gain.", "known_errors": "This method missed our own marks against measurements. In r²SCAN+rVV10, dimers' binding on metals had a median error of 47% (0.09 eV; always guessing the measured median gives 34%), too strong in 6 of 14, with the right sign in 10 of 11 changes over 0.1 eV. Lone atoms' binding, nearly all on metals, had a median error of 26% (0.53 eV; always guessing the measured median gives 15%), too strong in 21 of 26, with the right sign in 48 of 62 changes over 0.1 eV. Whether the flat cluster of six is the lower gave the observed wetting in 50 of 59 pairs, and wrongly said 'wets' in 9 and 'does not wet' in 0, while guessing that metals alone are wetted gets 50. No nitride, silica or passivated face was among these. A search of twice the effort from another seed, on 25 random pairs of this sort, ended over 0.1 eV lower for 8 of 129 structures and as much higher for 1 (by at most 1.2 eV, or 11% of that one's binding against free atoms). It found 6 forms that the first hadn't, and missed 3. With a denser mesh (and a metal one layer thicker) or a wider sheet, the binding per atom of 12 clusters of four against free atoms moved by at most 0.09 eV (2%). Heaped less flat moved by at most 0.11 eV (10% of its mean size), but for one case whose new search missed the lowest heap, by 2.0 eV.", "energies_eV": {"heaped less flat, for the whole cluster (positive if flat is lower)": {"r²SCAN+rVV10": 0.01, "PBEsol": 0.11, "rev-vdW-DF2": -0.04, "HSE06+D3(BJ)": 0.02}, "binding per atom, against lone adatoms": {"r²SCAN+rVV10": 0.47, "PBEsol": 0.4, "rev-vdW-DF2": 0.4, "HSE06+D3(BJ)": 0.5}, "binding of the last atom, against a lone adatom": {"r²SCAN+rVV10": 0.93, "PBEsol": 0.8, "rev-vdW-DF2": 0.8, "HSE06+D3(BJ)": 1.0}, "energy per atom over the bulk metal": {"r²SCAN+rVV10": 1.8, "PBEsol": 1.64, "rev-vdW-DF2": 1.5}, "binding per atom, against free atoms": {"r²SCAN+rVV10": 2.02, "PBEsol": 2.1, "rev-vdW-DF2": 1.87, "HSE06+D3(BJ)": 1.89}}, "agreement_on_the_sign": {"heaped less flat, for the whole cluster (positive if flat is lower)": "too close to tell, as a value is within 0.05 eV of zero", "binding per atom, against lone adatoms": "all 4 methods agree"}, "structures_in_r²SCAN+rVV10": {"surface_cell_ang": [[14.74, 0.0], [7.37, 12.76]], "flat": {"shape": "a line", "raised_atoms": 0, "distances_between_neighbours_ang": [2.58], "each_atom's_nearest_in_the_slab_ang": ["Se 2.66, Se 2.99, Se 3.00", "Se 2.60"], "heights_over_the_clean_slab's_highest_atom_but_H_ang": [1.92, 2.01], "largest_move_of_a_slab_atom_but_H_ang": 0.11, "bader_charge_e": -0.07, "atoms'_Hirshfeld_moments_muB": [0.0, 0.0], "moment_of_the_cell_muB": 0.0, "highest_filled_and_lowest_empty_level_on_the_mesh_from_the_vacuum_eV": [-5.4, -4.86], "binding_within_the_cluster_lifted_off_and_frozen_eV": 2.41, "binding_of_that_frozen_cluster_to_the_slab_eV": 1.63, "distance_to_its_periodic_image_ang": 12.6, "atoms_from_its_middle_ang": ["Au 1.12 -0.64 -0.05", "Au -1.12 0.64 0.05"], "nearest_slab_atoms_ang": ["Se -2.62 1.53 -1.88", "Se 2.77 -1.58 -1.91", "Se -0.87 -1.68 -2.02", "Se 1.03 1.62 -2.02", "Pt -0.83 0.49 -3.31"]}, "heaped": {"shape": "a line", "raised_atoms": 1, "distances_between_neighbours_ang": [2.48], "each_atom's_nearest_in_the_slab_ang": ["Se 4.86", "Se 2.39"], "heights_over_the_clean_slab's_highest_atom_but_H_ang": [4.37, 2.18], "largest_move_of_a_slab_atom_but_H_ang": 0.07, "bader_charge_e": -0.19, "atoms'_Hirshfeld_moments_muB": [0.0, 0.0], "moment_of_the_cell_muB": 0.0, "highest_filled_and_lowest_empty_level_on_the_mesh_from_the_vacuum_eV": [-6.0, -4.84], "binding_within_the_cluster_lifted_off_and_frozen_eV": 2.47, "binding_of_that_frozen_cluster_to_the_slab_eV": 1.56, "distance_to_its_periodic_image_ang": 13.9, "atoms_from_its_middle_ang": ["Au 0.51 0.28 1.10", "Au -0.51 -0.28 -1.10"], "nearest_slab_atoms_ang": ["Se -1.24 -0.69 -3.34"]}}, "states_in_HSE06+D3(BJ)": {"flat": {"moment_of_the_cell_muB": 0.0, "highest_filled_and_lowest_empty_level_on_the_mesh_from_the_vacuum_eV": [-5.41, -4.62]}, "heaped": {"moment_of_the_cell_muB": 0.0, "highest_filled_and_lowest_empty_level_on_the_mesh_from_the_vacuum_eV": [-6.17, -4.62]}, "clean slab": {"band_edges_from_the_vacuum_on_a_3x3_mesh_through_Gamma_eV": [-6.08, -4.12]}, "D3's_part_of_heaped_less_flat_which_can_jump_with_coordination_eV": 0.38}, "lone_adatom": {"binding_against_the_free_atom_eV": {"r²SCAN+rVV10": 1.55, "PBEsol": 1.7, "rev-vdW-DF2": 1.47, "HSE06+D3(BJ)": 1.39}, "in_r²SCAN+rVV10": {"each_atom's_nearest_in_the_slab_ang": ["Se 2.69, Se 2.69, Se 2.71"], "heights_over_the_clean_slab's_highest_atom_but_H_ang": [1.72], "largest_move_of_a_slab_atom_but_H_ang": 0.06, "bader_charge_e": 0.0, "atoms'_Hirshfeld_moments_muB": [0.1], "moment_of_the_cell_muB": 0.5, "work_function_eV": 4.87}}, "free_atom's_unpaired_electrons": {"r²SCAN+rVV10": 1.0, "PBEsol": 1.0, "rev-vdW-DF2": 1.0, "HSE06+D3(BJ)": 1.0}, "bulk_metal_cohesive_energy_eV": {"r²SCAN+rVV10": 3.82, "PBEsol": 3.73, "rev-vdW-DF2": 3.37}, "clean_slab_in_r²SCAN+rVV10": {"band_edges_from_the_vacuum_on_a_3x3_mesh_through_Gamma_eV": [-5.95, -4.36]}, "run_times": ["relaxations with a learned potential, and not DFT, 6 runs (49 to 50 atoms): 1 to 9 s each on one shared H100.", "search for a cluster's structures on the learned potential PET-MAD-S v1.6.0, 2 runs (49 to 50 atoms): 72 to 102 s each on 8 vCPUs (AMD EPYC, Intel Xeon).", "search for a cluster's structures on the learned potential PET-OMat-S v1.0.0, 2 runs (49 to 50 atoms): 68 to 215 s each on 8 vCPUs (AMD EPYC).", "r²SCAN+rVV10 points of a first look at a cluster, in the DFT code, 7 runs (49 to 50 atoms): 121 to 470 s each on 8 vCPUs (AMD EPYC, AMD EPYC 9755, Intel Xeon).", "r²SCAN+rVV10 points of a first look at a cluster (first steps chosen on PET-MAD-S v1.6.0, corrected to them), in the DFT code, 7 runs (49 to 50 atoms): 137 to 510 s each on 8 vCPUs (AMD EPYC, AMD EPYC 9755, Intel Xeon).", "r²SCAN+rVV10 points of a first look at a cluster (first steps chosen on PET-OMat-S v1.0.0, corrected to them), in the DFT code, 5 runs (49 to 50 atoms): 122 to 235 s each on 8 vCPUs (AMD EPYC, AMD EPYC 9755).", "r²SCAN+rVV10 points that relax a cluster, in the DFT code, 5 runs (49 to 50 atoms): 29 to 55 s each on 8 vCPUs (AMD EPYC).", "r²SCAN+rVV10 points that relax a cluster, with the search for lower states (first steps chosen on PET-MAD-S v1.6.0, corrected to them), in the DFT code, 2 runs (49 to 50 atoms): 444 to 1,647 s each on 16 vCPUs (Intel Xeon).", "r²SCAN+rVV10 points that relax a cluster, with the search for lower states, in the DFT code, 2 runs (50 atoms): 527 to 898 s each on 16 vCPUs (Intel Xeon).", "PBEsol points that relax a cluster, with the search for lower states (first steps chosen on PET-MAD-S v1.6.0, corrected to them), in the DFT code, 2 runs (49 to 50 atoms): 103 to 176 s each on 16 vCPUs (AMD EPYC, Intel Xeon).", "rev-vdW-DF2 points that relax a cluster, with the search for lower states (first steps chosen on PET-MAD-S v1.6.0, corrected to them), in the DFT code, 2 runs (49 to 50 atoms): 225 to 237 s each on 16 vCPUs (Intel Xeon).", "HSE06+D3(BJ) single point of a cluster on its slab, with the search for lower states, in the DFT code, 3 runs (49 to 50 atoms): 43 to 50 s each on one H100.", "r²SCAN+rVV10 single points of a cluster lifted off its slab, with the search for lower states, in the DFT code, 2 runs (2 atoms): 63 to 117 s each on 8 vCPUs (AMD EPYC 9755, Intel Xeon).", "PBEsol points that relax a cluster, with the search for lower states, in the DFT code (50 atoms): 89 s on 16 vCPUs (AMD EPYC).", "rev-vdW-DF2 points that relax a cluster, with the search for lower states, in the DFT code (50 atoms): 299 s on 16 vCPUs (Intel Xeon).", "r²SCAN+rVV10 scan of a sheet's lattice constant in the DFT code (3 atoms): 21 s on 8 vCPUs (AMD EPYC).", "r²SCAN+rVV10 relaxation of a clean slab (48 atoms): 205 s on 16 vCPUs (AMD EPYC).", "test of whether clusters break a slab's bonds, on the learned potential PET-MAD-S v1.6.0 (52 atoms): 79 s on 4 vCPUs (AMD EPYC).", "test of whether clusters break a slab's bonds, on the learned potential PET-OMat-S v1.0.0 (52 atoms): 58 s on 4 vCPUs (Intel Xeon).", "drawing of a cluster's random starts, 14 runs (49 to 54 atoms): 2 to 5 s each on 4 vCPUs (AMD EPYC, Intel Xeon).", "r²SCAN+rVV10 points that relax a cluster (first steps chosen on PET-MAD-S v1.6.0, corrected to them), in the DFT code (49 atoms): 301 s on 8 vCPUs (AMD EPYC).", "r²SCAN+rVV10 points that relax a cluster (first steps chosen on PET-OMat-S v1.0.0, corrected to them), in the DFT code (49 atoms): 415 s on 8 vCPUs (Intel Xeon).", "PBEsol scan of a sheet's lattice constant in the DFT code (3 atoms): 13 s on 8 vCPUs (AMD EPYC).", "PBEsol relaxation of a clean slab, 2 runs (48 atoms): 14 to 170 s each on 16 vCPUs (AMD EPYC, Intel Xeon).", "rev-vdW-DF2 scan of a sheet's lattice constant in the DFT code (3 atoms): 20 s on 8 vCPUs (AMD EPYC).", "rev-vdW-DF2 relaxation of a clean slab, 2 runs (48 atoms): 17 to 191 s each on 16 vCPUs (AMD EPYC, Intel Xeon).", "r²SCAN+rVV10 single point of a clean slab, with the search for lower states, in the DFT code (48 atoms): 186 s on 16 vCPUs (AMD EPYC).", "r²SCAN+rVV10 states of a free atom in the DFT code (1 atoms): 41 s on 8 vCPUs (AMD EPYC).", "r²SCAN+rVV10 relaxation of a bulk metal in the DFT code (1 atoms): 11 s on 8 vCPUs (AMD EPYC).", "r²SCAN+rVV10 single point of a clean slab, for its band edges, in the DFT code (48 atoms): 9 s on one H200.", "PBEsol single point of a clean slab, with the search for lower states, in the DFT code (48 atoms): 60 s on 16 vCPUs (AMD EPYC).", "PBEsol states of a free atom in the DFT code (1 atoms): 10 s on 8 vCPUs (AMD EPYC).", "PBEsol relaxation of a bulk metal in the DFT code (1 atoms): 7 s on 8 vCPUs (AMD EPYC).", "rev-vdW-DF2 single point of a clean slab, with the search for lower states, in the DFT code (48 atoms): 66 s on 16 vCPUs (AMD EPYC).", "rev-vdW-DF2 states of a free atom in the DFT code (1 atoms): 17 s on 8 vCPUs (AMD EPYC).", "rev-vdW-DF2 relaxation of a bulk metal in the DFT code (1 atoms): 7 s on 8 vCPUs (AMD EPYC).", "HSE06+D3(BJ) single point of a clean slab, with the search for lower states, in the DFT code (48 atoms): 43 s on one H200.", "HSE06+D3(BJ) states of a free atom in the DFT code (1 atoms): 19 s on 8 vCPUs (AMD EPYC).", "HSE06+D3(BJ) single point of a clean slab, for its band edges, in the DFT code (48 atoms): 16 s on one H200."]}